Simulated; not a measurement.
{"formula": "CaRuIrC2", "space_group": "I-4m2", "property": "orbital make-up of the electronic states", "method": {"name": "r²SCAN, with Löwdin's projections of the states", "program": "our DFT code", "known_error": "In our tests on 61 crystals, our DFT code and VASP agreed within 0.05 eV on a centre and 1 point on a share nine times in ten, but another choice of orbitals often changes a share by 10 to 60% of itself, and typically moves a centre by 0.1 eV, or by 0.3 for an early metal's d and 0.7 for a metal's p."}, "notes": ["Our DFT code projects the states on free atoms' orbitals, made orthogonal by Löwdin's method, and our own script averages over energy, so counts and shares are approximate.", "A shell's centre is the mean energy of the middle 80% of its filled states, over all its element's atoms, and its marks are the means around their 10% and 90% points. Its count includes its share of the bonds, so a formally empty shell has one too.", "Energies are from the Fermi level, and states are counted down to −12 eV, or −17 for C 2p. A shell may have gaps between its marks, so its centre is a mean and needn't be a level. Weight in a distant band can pull a mark far out, and the centre too.", "Densities of states are of both spins, and are converged to about 5%, except beside narrow peaks and in dips. Those at the Fermi level are averaged over about 0.1 eV, so beside a steep edge they take in its tail.", "The rest of the states lies in shells that aren't named, such as most elements' outer s, or in no orbital, as between the atoms. Most metals' empty p shells aren't projected on, so their neighbours' counts and shares take in part of that weight.", "The empty d shell of Ca is projected on for the shares, and not for the counts.", "The d shell of Ca is wide enough to take in part of the neighbours' states, so its weight at the Fermi level can be too high.", "These states are calculated without spin–orbit coupling, which would split Ir 5d."], "structure": {"cell": {"a": 3.753, "c": 10.117}, "sites": [["Ca", "2a", 0, 0, 0], ["Ru", "2c", 0, 0.5, 0.25], ["Ir", "2d", 0, 0.5, 0.75], ["C", "4e", 0, 0, 0.3386]], "relaxed_in": "r²SCAN", "starting_structure": "a guess, made by putting other elements into a structure that a learned potential had relaxed, and scaling its cell"}, "values": {"filled_shells": {"Ru 4d": {"electrons_per_atom": 6.9, "centre_eV": -3.37, "lower_mark_eV": -6.5, "upper_mark_eV": -0.9}, "Ir 5d": {"electrons_per_atom": 7.4, "centre_eV": -4.16, "lower_mark_eV": -6.8, "upper_mark_eV": -1.2}, "C 2p": {"electrons_per_atom": 3.3, "centre_eV": -5.02, "lower_mark_eV": -7.3, "upper_mark_eV": -1.4}}, "states_at_the_fermi_level_per_eV_per_atom": 0.38, "mean_states_per_eV_per_atom_in_ranges_from_the_fermi_level": {"−1.5 to 0 eV": 0.53, "−0.3 to 0 eV": 0.39, "0 to 0.3 eV": 0.32, "0 to 1.5 eV": 0.24}, "shares_at_the_fermi_level_percent": {"C 2p": 32, "Ru 4d": 29, "Ir 5d": 15, "Ca 3d": 11, "the rest": 14}, "states_at_the_fermi_level_per_eV_per_atom_of_its_element": {"Ca 3d": 0.2, "Ru 4d": 0.55, "Ir 5d": 0.28, "C 2p": 0.3}}, "ground_state": {"method": "r²SCAN", "program": "our DFT code", "energy_above_hull_meV_per_atom": 369, "magnetic_order": "none"}, "notes_on_the_results": {"notes": ["Within 1.5 eV of the Fermi level the density of states, per eV and atom and averaged over about 0.1 eV, is highest (0.95) at −1.30 eV. It stays above half of that from −1.98 to −0.88 eV, which reaches beyond those 1.5 eV. Within 1.5 eV of the Fermi level it is lowest (0.14) at +1.15 eV."]}, "run_times": {"this_property": ["Our DFT code, r²SCAN single point with density of states, 2 runs (5 atoms, 10×10×10 k-mesh, 19×19×19 k-mesh for the density of states): 44 to 58 s each on 4 vCPUs (AMD EPYC).", "Of these, the runs added for the analysis of the shells (methods run: r²SCAN) used 2.9 vCPU-minutes.", "Of these, the runs added for the analysis of the Fermi level (methods run: r²SCAN) used 3.9 vCPU-minutes.", "A calculation may also rest on runs that weren't added for it."]}}